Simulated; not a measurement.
{"series": "Adsorption of the radicals CH3, NH2, OH and F on Si(110), with one H on each top Si atom", "what_changes": "the element", "about": "These values are gathered from the members' own records, and the series may have further members that aren't given here. A pair of members is compared in the methods that have both. The methods disagree on it if two put it in opposite orders, each by more than any stated margin, and it's otherwise too close to tell if one is within that margin. Signs are counted likewise. A percentage is null where the mean size is within the margin. Agreement between methods doesn't show that they're right.", "quantities": [{"quantity": "adsorption energy, in eV", "methods_and_checks": ["Plane-wave PAW DFT, with one adsorbate in a periodic slab's cell. A learned potential proposed the poses, r²SCAN+rVV10 relaxed the best, and the other functionals took its lowest structure, which they relaxed again on metals and left as it was elsewhere, so another form may be lower in them. Each value is for the lowest structure found in which the adsorbate stays whole, counted from the clean slab and the free adsorbate, and is negative for binding. A member that reacted in every start, or in effect in its lowest structure, is missing. Reactions weren't searched for and no barrier was calculated, so a member with no remark on a lower product may be only metastable too. Members can also differ in their cell, as each one's coverage shows, and unlike surfaces in their slab's thickness and in how fully they're ended."], "members": [{"member": "NH2", "note": "0.8 per nm²; N bonded to the surface's Si at 1.78 Å, with 1 Si–Si bond of the slab opened; the search also met a lower product of a reaction, at -1.66 eV in r²SCAN+rVV10; that product may have a partly filled band, so its energy may depend more than usual on the coverage; its class is unchecked against measurements; its own record has a doubt", "r²SCAN+rVV10": -1.39, "rev-vdW-DF2": -1.53, "RPBE-D3": -1.32, "HSE06-D3": -1.38, "ωB97M-V": -1.41}, {"member": "OH", "note": "0.8 per nm²; O bonded to the surface's Si at 1.67 Å, with 1 Si–Si bond of the slab opened; its class is unchecked against measurements", "r²SCAN+rVV10": -2.22, "rev-vdW-DF2": -2.34, "RPBE-D3": -2.14, "HSE06-D3": -2.12, "ωB97M-V": -2.17}, {"member": "F", "note": "0.8 per nm²; F bonded to the surface's Si at 1.61 Å, with 1 Si–Si bond of the slab opened; its class is unchecked against measurements", "r²SCAN+rVV10": -3.4, "rev-vdW-DF2": -3.57, "RPBE-D3": -3.33, "HSE06-D3": -3.22, "ωB97M-V": -3.26}], "agreement": {"margin": 0.05, "all methods": {"on_each_member's_sign": {"agree": 3, "disagree": 0}, "on_each_pair's_order": {"agree": 3, "disagree": 0}}, "rev-vdW-DF2 against r²SCAN+rVV10": {"on_each_member's_sign": {"agree": 3, "disagree": 0}, "on_each_pair's_order": {"agree": 3, "disagree": 0}, "mean_difference": -0.143, "mean_absolute_difference_as_percent_of_the_mean_size": 6.1, "mean_absolute_difference_in_changes_between_members_as_percent_of_their_mean_size": 2.5}, "RPBE-D3 against r²SCAN+rVV10": {"on_each_member's_sign": {"agree": 3, "disagree": 0}, "on_each_pair's_order": {"agree": 3, "disagree": 0}, "mean_difference": 0.0733, "mean_absolute_difference_as_percent_of_the_mean_size": 3.1, "mean_absolute_difference_in_changes_between_members_as_percent_of_their_mean_size": 0.5}, "HSE06-D3 against r²SCAN+rVV10": {"on_each_member's_sign": {"agree": 3, "disagree": 0}, "on_each_pair's_order": {"agree": 3, "disagree": 0}, "mean_difference": 0.0967, "mean_absolute_difference_as_percent_of_the_mean_size": 4.1, "mean_absolute_difference_in_changes_between_members_as_percent_of_their_mean_size": 8.5}, "ωB97M-V against r²SCAN+rVV10": {"on_each_member's_sign": {"agree": 3, "disagree": 0}, "on_each_pair's_order": {"agree": 3, "disagree": 0}, "mean_difference": 0.0567, "mean_absolute_difference_as_percent_of_the_mean_size": 3.0, "mean_absolute_difference_in_changes_between_members_as_percent_of_their_mean_size": 8.0}}}]}